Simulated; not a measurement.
{"film": "amorphous In–Hf oxide (In:Hf = 5:1)", "defect": "an oxygen vacancy", "series": "Oxygen vacancies in amorphous In–Hf oxide (In:Hf = 5:1), from site to site", "method": "Plane-wave PAW DFT in our DFT code, at the one k-point (¼, ¼, ¼) and at the film's own fixed lattice. r²SCAN found the structures, with the middle of a smooth cutoff at 330 eV in the searches and then at 540 eV. HSE06, DD-PBE0 and HISS are single points at those structures, at 510 eV. DD-PBE0 has 1/ε∞ = 0.243 of exact exchange, by the film's calculated ε∞, and HISS is a double range-separated hybrid. An even number of electrons was relaxed without spin, and then tested for a lower magnetic state in r²SCAN, but in the hybrids only at saddles with a narrow gap. \"HSE06, relaxed\" is no single point, but has each structure converged again in HSE06. At each charge DFT relaxed starting structures about the site, and for a full shell that stayed there a learned potential proposed more. The lowest form at the site was taken, which needn't be the lowest in the cell. Where hops were searched, it then settled, step by step, into any lower minimum that it reaches with its electrons kept, either over less than 0.2 eV or, if that minimum is no hop away, by a way no higher than its lowest hop. Values are for the settled form unless they say otherwise. A vacancy lies at that O site of the perfect film which is left over when all O are matched to those by the least movement, so it can move while trapped electrons stay on some of the same metals. An ionised one often settles at another site, and its main level then includes that move. Annealing, which wasn't done, would let an ionised one find lower sites and the glass close up further about it, and so raise its levels. Where no other start held two electrons, some moved metals or an O by 1 to 3 Å to make room for them, and how fast such a form arises is unknown. A hop moves an O or H by over 1.5 Å to another site, or changes what an H is bonded to. It keeps any trapped electrons at every minimum and saddle on its way, and in r²SCAN has a barrier back of at least 0.15 eV. Its barrier is r²SCAN's highest saddle over the start, with no zero-point energy or correction for images. Where it has several, those within 0.1 eV of that one were tested too, and some lower ones, as where its prefactor is large. Its rate adds the waiting time over any of them that lengthens the wait by a quarter or more in some method. An untested one may still be the slowest. A rate is along that one way, and counts no time in any minimum but the start. A hop's end may fall further. A single hop may be undone, so these aren't the activation energies of diffusion. Climbing-image nudged elastic bands (NEBs) ran towards the likeliest neighbouring minima. A saddle was sought at each hump, and any that converged was relaxed down both sides, until saddles, or NEBs with no hump, joined the two ends, or a few rounds had run. The lowest hops found are given, with each sort of end in turn. Rates are from harmonic transition-state theory with quantum modes and no thermal expansion, times Skodje and Truhlar's tunnelling factor for a parabolic barrier. A prefactor is one saddle's rate divided by exp(−barrier/kT), so it includes the zero-point energy, which the barrier leaves out. Every method's rate has r²SCAN's prefactor, in which any other mode within 15 cm⁻¹ of zero counts as 15. The modes are the whole cell's, at the lower cutoff. Structures and charges are r²SCAN's. A metal counts as bonded to O and to H within 2.65 and 2.45 Å for In and 2.75 and 2.45 Å for Hf. A bond to O is broken or made if it passes that by 0.15 Å on both sides. Coordinates are in Å from the O, the vacant site, the H or the middle of two H.", "film's_making": "The film is modelled by 6 cubic and periodic cells of 155 atoms, with no surface and no hydrogen of their own. They're fully oxidised (In at +3, Hf at +4), so no cation dopes them, and they have no carriers. A learned potential cooled each from a melt, at 30 K/ps from 1,900 to 700 K, at no pressure. Its cations began mixed at random, and cells so small can't show whether they would separate. 5 more of this film's cells were dropped for beginning to crystallise. r²SCAN relaxed the cells to zero pressure, though a cube keeps a shear stress, mostly of 1 to 2 GPa, and aged them: it put a vacancy (neutral, and +2) or a proton at each O, or a hydride beside each metal atom, relaxed, undid that and relaxed again, and kept forms that were over 0.04 eV lower with no O–O or metal–metal bond. A wider search can still find lower ones. A sputtered or ALD film isn't made so, and its structure may differ.", "known_errors": "A random sample of defects was repeated, across some tens of amorphous oxides of In or Sn with various other cations. At the same structures, 55 r²SCAN barriers differed in VASP by 0.04 eV (root mean square; 5% of their mean). Against the RPA at the same structures, 227 barriers differed by 14% of their mean in r²SCAN, 8% in HSE06, 7% in DD-PBE0 and 18% in HISS (root mean squares). On average r²SCAN's were 7% lower, and HISS's 7% higher. The following tests are of the same methods in amorphous In–Ga–Zn oxides, and not in this film. At 34 sites r²SCAN's search was repeated with twice the effort and another seed. Of their 50 lowest barriers, 37 stayed within 0.05 eV. The rest moved by a median of 24%, and three several-fold, mostly as the defect began in another form. At the full cutoff and with opposite finite differences, 12 hops' r²SCAN prefactors moved by 0.08 of a decade (root mean square; 20%), but the harmonic approximation itself wasn't tested. Converged again in cells eight times as large, in r²SCAN at the lower cutoff, 61 barriers moved by 0.10 eV (root mean square; 12% of their mean), and most where the defect rearranges the film widely. Nine more had saddles whose filled level lay over r²SCAN's conduction edge or within 0.3 eV of it, and at least four of those ionised. Even with their electrons kept at the defect, the nine fell by 25% on average (17% in HSE06 at those structures), and two by over 75%. ", "lab_check": "Nothing that this method gives for defects in this film has been checked against measurements. Against six measured amorphous oxides with Sn or Mg, HSE06's gaps were on average 31% too narrow, and HISS's and DD-PBE0's 12 and 15% off (root mean squares). What follows is of the same method in oxides of In, Ga and Zn alone. We found no measured barrier or rate that is known to be this defect's, so these values are unchecked. Models of films' anneals and transistors' drift that were built on like calculations have missed their tests against measurements.", "cell": {"atoms": "In50 Hf10 O95", "side_Å": 12.64, "film's_density_g/cm³": 7.47}, "site": "cell 1, site 151 (In3), an O that was chosen at random, apart from its cell's others", "charges": [{"charge": "+2", "start": {"vacant_O_site_in_the_perfect_film": {"its_metals_(and_how_many_O_each_has)": "In at 2.05 Å (5 O), In at 2.09 Å (6 O), In at 2.13 Å (6 O)", "Bader_charge_e": -1.27, "electron's_potential_energy_over_the_mean_at_O_eV": 0.67}}, "search": "10 relaxations at neighbouring places, 14 NEBs and 16 saddles", "hops": [{"hop": "the vacancy moves", "saddles_on_the_way": 2, "film's_change": {"furthest_move": "O by 2.18 Å", "move_over_0.5_Å": "7 O and 1 In", "bonds_broken": "5 In–O and 2 Hf–O", "bonds_made": "5 In–O"}, "saddle": {"its_unstable_mode_moves_most": "O", "moving_O's_metals": "In at 2.02 Å (5 O), In at 2.07 Å (6 O)", "atoms_within_3.5_Å_of_the_moving_O_xyz": "O 0.00 0.00 0.00; In 1.65 0.32 1.11; In -1.15 1.18 -1.26; O 1.80 -1.83 0.21; O 0.53 0.25 -2.70; Hf 1.40 -1.41 -1.94; O -1.62 2.43 0.54; In -1.83 0.94 2.25; O -2.22 -0.37 -2.08; In 0.36 -2.97 1.26; O 1.88 2.45 1.11; O -3.14 -0.17 1.01; O -1.67 -2.88 0.61; O -0.19 -2.69 -2.13; O 1.44 0.07 3.12", "imaginary_wavenumber_cm⁻¹": 172}, "end": {"metals_about_the_emptied_site": "In3Hf"}, "end_over_the_start_eV": {"r²SCAN": -0.55, "HSE06": -0.66, "DD-PBE0": -0.65, "HISS": -0.82, "HSE06, relaxed": -0.67}, "barrier_eV": {"r²SCAN": 0.6, "HSE06": 0.51, "DD-PBE0": 0.52, "HISS": 0.43, "HSE06, relaxed": 0.51}, "barrier's_range_across_methods": {"eV": 0.17, "percent_of_their_mean": 33}, "zero-point_change_eV": 0.03, "rates": {"100 °C": {"prefactor_THz": 2.4, "log10_of_the_rate_per_second": {"r²SCAN": 4.3, "HSE06": 5.5, "DD-PBE0": 5.4, "HISS": 6.6, "HSE06, relaxed": 5.4}, "range_in_decades": 2.3}, "250 °C": {"prefactor_THz": 2.8, "log10_of_the_rate_per_second": {"r²SCAN": 6.7, "HSE06": 7.6, "DD-PBE0": 7.4, "HISS": 8.3, "HSE06, relaxed": 7.5}, "range_in_decades": 1.6}, "400 °C": {"prefactor_THz": 3.0, "log10_of_the_rate_per_second": {"r²SCAN": 8.0, "HSE06": 8.7, "DD-PBE0": 8.6, "HISS": 9.3, "HSE06, relaxed": 8.6}, "range_in_decades": 1.3}}}, {"hop": "the vacancy moves", "saddles_on_the_way": 1, "film's_change": {"furthest_move": "O by 2.26 Å", "move_over_0.5_Å": "2 O and 1 In", "bonds_broken": "2 In–O and 1 Hf–O", "bonds_made": "3 In–O"}, "saddle": {"its_unstable_mode_moves_most": "O", "moving_O's_metals": "In at 2.13 Å (5 O), In at 2.20 Å (5 O), In at 2.46 Å (6 O), Hf at 2.73 Å (7 O)", "atoms_within_3.5_Å_of_the_moving_O_xyz": "O 0.00 0.00 0.00; In -1.40 1.61 -0.08; In 0.48 -1.98 -0.83; In 1.91 0.93 -1.25; Hf -0.30 -1.01 2.52; O -0.03 -2.59 1.12; O 2.53 1.13 0.69; O -2.70 0.45 -1.31; O 1.95 -1.13 -2.11; O -0.16 3.03 0.90; O -2.10 0.11 2.40; In -2.82 -1.48 -0.47; O -1.38 -2.30 -1.81; O 0.18 1.15 3.03", "imaginary_wavenumber_cm⁻¹": 120}, "end": {"metals_about_the_emptied_site": "In3"}, "end_over_the_start_eV": {"r²SCAN": 0.09, "HSE06": 0.0, "DD-PBE0": 0.01, "HISS": -0.14, "HSE06, relaxed": -0.01}, "barrier_eV": {"r²SCAN": 0.68, "HSE06": 0.79, "DD-PBE0": 0.79, "HISS": 0.92, "HSE06, relaxed": 0.8}, "barrier's_range_across_methods": {"eV": 0.24, "percent_of_their_mean": 30}, "zero-point_change_eV": -0.04, "rates": {"100 °C": {"prefactor_THz": 15.0, "log10_of_the_rate_per_second": {"r²SCAN": 4.0, "HSE06": 2.5, "DD-PBE0": 2.5, "HISS": 0.8, "HSE06, relaxed": 2.4}, "range_in_decades": 3.2}, "250 °C": {"prefactor_THz": 13.0, "log10_of_the_rate_per_second": {"r²SCAN": 6.6, "HSE06": 5.5, "DD-PBE0": 5.5, "HISS": 4.3, "HSE06, relaxed": 5.4}, "range_in_decades": 2.3}, "400 °C": {"prefactor_THz": 12.0, "log10_of_the_rate_per_second": {"r²SCAN": 8.0, "HSE06": 7.1, "DD-PBE0": 7.2, "HISS": 6.2, "HSE06, relaxed": 7.1}, "range_in_decades": 1.8}}}, {"hop": "the vacancy moves", "saddles_on_the_way": 2, "film's_change": {"furthest_move": "O by 2.38 Å", "move_over_0.5_Å": "5 O", "bonds_broken": "2 In–O and 2 Hf–O", "bonds_made": "3 In–O"}, "saddle": {"its_unstable_mode_moves_most": "O", "moving_O's_metals": "In at 1.99 Å (4 O), In at 2.24 Å (6 O)", "atoms_within_3.5_Å_of_the_moving_O_xyz": "O 0.00 0.00 0.00; In -0.43 1.38 1.37; In 0.28 1.26 -1.83; O -0.14 2.78 -0.33; In -1.52 -2.05 1.22; O -0.72 -0.29 -2.72; O 0.31 -1.78 2.22; O -0.28 -2.91 -0.37; In 2.99 0.37 0.15; O 2.37 0.56 -1.82; In 1.62 -2.76 0.73; In -0.90 -2.37 -2.33; O 2.99 -1.72 -0.52", "imaginary_wavenumber_cm⁻¹": 138}, "end": {"metals_about_the_emptied_site": "In2Hf"}, "end_over_the_start_eV": {"r²SCAN": 1.5, "HSE06": 1.36, "DD-PBE0": 1.38, "HISS": 1.26, "HSE06, relaxed": 1.36}, "barrier_eV": {"r²SCAN": 1.87, "HSE06": 1.74, "DD-PBE0": 1.76, "HISS": 1.66, "HSE06, relaxed": 1.73}, "barrier's_range_across_methods": {"eV": 0.21, "percent_of_their_mean": 12}, "zero-point_change_eV": 0.06, "rates": {"100 °C": {"prefactor_THz": 0.24, "log10_of_the_rate_per_second": {"r²SCAN": -13.9, "HSE06": -12.1, "DD-PBE0": -12.3, "HISS": -11.0, "HSE06, relaxed": -12.0}, "range_in_decades": 2.9}, "250 °C": {"prefactor_THz": 0.33, "log10_of_the_rate_per_second": {"r²SCAN": -6.5, "HSE06": -5.2, "DD-PBE0": -5.4, "HISS": -4.5, "HSE06, relaxed": -5.2}, "range_in_decades": 2.1}, "400 °C": {"prefactor_THz": 0.38, "log10_of_the_rate_per_second": {"r²SCAN": -2.4, "HSE06": -1.4, "DD-PBE0": -1.6, "HISS": -0.8, "HSE06, relaxed": -1.4}, "range_in_decades": 1.6}}}]}, {"charge": "0", "start": {"vacant_O_site_in_the_perfect_film": {"its_metals_(and_how_many_O_each_has)": "In at 2.05 Å (5 O), In at 2.09 Å (6 O), In at 2.13 Å (6 O)", "Bader_charge_e": -1.27, "electron's_potential_energy_over_the_mean_at_O_eV": 0.67}, "trapped_electrons": {"of_the_highest_filled_level": "In with 4 O has 21% (and gains 0.65 e), In with 4 O has 14% (and gains 0.46 e)", "closest_of_those_metals": "In–In at 2.92 Å, against 3.24 in the perfect film"}}, "search": "11 relaxations at neighbouring places, 11 NEBs and 16 saddles", "ionising": "It can give electrons to the conduction band. In r²SCAN the lowest such way found has its top 0.06 eV over the start. That is only an upper bound, and has no rate, since the band lies well over its true edge at this k-point.", "hops": "None with a converged saddle and its electrons trapped all the way was found within about 3.5 eV, which doesn't show that there is none.", "notes": ["The search went on past any minimum in which its electrons stayed on the same two metals, or in the same lone pair of a Sn, Sb or Ge, and counted that as its own site."]}], "note_on_the_runs": "A run of rough relaxations has up to four, with the time of all and the steps of the longest.", "run_times": ["rough r²SCAN relaxations of a search, in our DFT code, 6 runs (154 atoms): 226 to 1,542 s each on 4 vCPUs (AMD EPYC, Intel Xeon).", "rough r²SCAN bands, with their saddles and descents, in our DFT code, 25 runs (154 atoms): 386 to 4,650 s each on 4 vCPUs (AMD EPYC, Intel Xeon).", "r²SCAN saddle search and single point, in our DFT code, 4 runs (154 atoms): 329 to 778 s each on 8 vCPUs (AMD EPYC, Intel Xeon).", "single points in HSE06, DD-PBE0, HISS, with the search for lower states, in our DFT code, 6 runs (154 atoms): 54 to 68 s each on one H100.", "HSE06 saddle search and single point, in our DFT code, 3 runs (154 atoms): 31 to 41 s each on one H100.", "r²SCAN relaxation and single point, in our DFT code, 3 runs (154 atoms): 298 to 360 s each on 8 vCPUs (AMD EPYC, Intel Xeon).", "HSE06 relaxation and single point, in our DFT code, 3 runs (154 atoms): 28 to 31 s each on one H100.", "the whole cell's rough r²SCAN force constants, by finite differences, in our DFT code, 4 runs (154 atoms): 166 to 246 s each on one H100."]}